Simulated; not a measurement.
{"material": "amorphous Si₈₈Mg₁₂ oxynitride with 32% N", "family": "silicate, aluminate and oxynitride glasses", "design": {"Al": 0, "Mg": 12, "Sr": 0, "La": 0, "Y": 0, "Sc": 0, "Ta": 0, "Ti": 0, "nitrogen": 32}, "nominal_atomic_percent": {"Si": 33.58, "Mg": 4.58, "O": 42.05, "N": 19.79}, "method": "One small cell of this glass, which a learned potential quenched from the melt. r²SCAN in the DFT code relaxed the atoms without spin, in a cell whose volume the potential had set, and HSE06 was run on the result. A gap lies between a cell's highest filled and lowest empty levels at Γ, so tail and defect states count. The formation energy is from the elements' crystals and O₂ and N₂ molecules, with no correction. The quench is many orders of magnitude faster than any real melt's, and the glass has no hydrogen or pores, so a deposited film may be denser or lighter. This composition may crystallise, unmix or lose nitrogen when it is really melted.", "check_against_measurements": "None of these values has been checked against measurements.", "atoms_in_the_cell": {"Mg": 4, "N": 16, "O": 34, "Si": 27}, "shows_crystalline_order": false, "formation_energy_ev_per_atom": -2.243, "r2scan_gap_ev": 3.544, "hse06_gap_ev": 4.473, "relaxation": {"converged": true, "steps": 8, "energy_change_ev": -0.091, "largest_force_left_ev_per_angstrom": 0.016}, "structure_from_the_learned_potential": {"cubic_cell_side_angstrom": 10.12, "positions_angstrom": {"Mg": [[4.958, 6.695, 6.932], [10.018, 3.199, 5.311], [0.988, 6.447, 9.105], [5.484, 2.941, 0.053]], "N": [[2.385, 9.545, 6.445], [3.175, 0.469, 1.203], [5.337, 8.553, 0.5], [6.313, 6.495, 1.466], [0.324, 7.446, 1.016], [0.638, 9.889, 2.538], [5.646, 4.855, 6.482], [8.845, 6.015, 9.359], [0.293, 0.711, 7.787], [9.194, 2.269, 3.518], [8.201, 8.286, 1.47], [7.376, 8.437, 5.368], [3.159, 9.655, 3.847], [8.041, 6.204, 6.606], [0.98, 4.931, 5.622], [8.645, 8.578, 7.928]], "O": [[1.545, 2.248, 2.343], [6.01, 8.907, 3.147], [1.188, 8.387, 8.58], [3.248, 3.6, 6.364], [3.425, 3.407, 0.765], [2.12, 4.934, 8.367], [5.49, 1.087, 10.108], [7.154, 6.213, 3.954], [6.869, 3.873, 2.838], [1.017, 1.42, 4.946], [9.53, 3.111, 9.475], [3.39, 7.334, 7.781], [9.635, 6.932, 4.479], [5.476, 2.214, 6.932], [6.575, 1.919, 4.463], [1.681, 2.085, 9.696], [0.813, 3.06, 7.269], [2.682, 7.965, 1.784], [1.442, 5.879, 3.045], [8.06, 3.868, 5.229], [9.76, 9.925, 0.035], [2.045, 5.585, 0.505], [7.908, 3.856, 7.755], [2.09, 7.314, 5.06], [4.337, 5.857, 9.891], [7.659, 0.746, 6.605], [8.72, 5.49, 1.928], [6.377, 6.964, 8.643], [3.591, 9.717, 8.865], [4.594, 7.855, 5.287], [7.058, 4.029, 0.124], [5.37, 0.024, 5.565], [4.309, 3.722, 8.692], [9.79, 9.497, 5.676]], "Si": [[4.452, 10.025, 0.116], [0.474, 1.384, 3.275], [6.276, 1.287, 5.914], [0.488, 2.208, 8.633], [2.476, 9.516, 2.388], [9.986, 9.418, 8.645], [2.467, 2.035, 1.008], [8.307, 4.189, 9.291], [7.303, 4.661, 6.493], [8.897, 6.727, 0.902], [7.183, 5.432, 2.504], [9.779, 9.044, 1.415], [1.004, 6.232, 4.592], [1.863, 4.269, 6.85], [0.934, 0.291, 6.172], [4.7, 3.626, 7.089], [5.821, 8.834, 4.747], [8.336, 9.399, 6.397], [1.7, 6.679, 1.685], [7.71, 2.905, 3.872], [6.492, 8.248, 1.762], [3.233, 4.667, 9.706], [5.498, 6.913, 10.102], [8.13, 6.924, 5.046], [2.727, 8.759, 7.928], [7.993, 6.981, 8.13], [3.024, 8.636, 5.095]]}}, "structure_relaxed_by_dft": {"cubic_cell_side_angstrom": 10.12, "positions_angstrom": {"Mg": [[4.966, 6.68, 6.898], [10.031, 3.219, 5.294], [0.975, 6.437, 9.142], [5.494, 2.921, 0.06]], "N": [[2.389, 9.535, 6.446], [3.169, 0.473, 1.199], [5.315, 8.549, 0.508], [6.327, 6.501, 1.461], [0.312, 7.433, 1.004], [0.633, 9.883, 2.544], [5.65, 4.825, 6.504], [8.829, 6.008, 9.36], [0.294, 0.707, 7.777], [9.17, 2.248, 3.528], [8.193, 8.297, 1.46], [7.393, 8.456, 5.348], [3.154, 9.661, 3.837], [8.015, 6.219, 6.596], [0.987, 4.944, 5.645], [8.642, 8.586, 7.923]], "O": [[1.511, 2.251, 2.335], [6.014, 8.911, 3.135], [1.184, 8.371, 8.58], [3.248, 3.593, 6.384], [3.426, 3.392, 0.779], [2.122, 4.926, 8.384], [5.503, 1.074, 10.1], [7.165, 6.23, 3.944], [6.872, 3.889, 2.842], [1.018, 1.426, 4.935], [9.514, 3.098, 9.485], [3.413, 7.339, 7.764], [9.653, 6.926, 4.486], [5.47, 2.183, 6.969], [6.547, 1.976, 4.48], [1.681, 2.084, 9.695], [0.807, 3.053, 7.268], [2.663, 7.965, 1.783], [1.443, 5.877, 3.059], [8.084, 3.894, 5.223], [9.772, 9.918, 0.031], [2.044, 5.581, 0.522], [7.933, 3.859, 7.743], [2.105, 7.318, 5.081], [4.342, 5.845, 9.892], [7.658, 0.757, 6.577], [8.726, 5.502, 1.939], [6.373, 6.966, 8.643], [3.588, 9.717, 8.873], [4.607, 7.86, 5.278], [7.052, 4.021, 0.106], [5.376, 0.029, 5.542], [4.323, 3.713, 8.71], [9.803, 9.501, 5.67]], "Si": [[4.45, 10.031, 0.114], [0.45, 1.373, 3.262], [6.265, 1.295, 5.91], [0.481, 2.207, 8.638], [2.47, 9.52, 2.384], [9.994, 9.413, 8.643], [2.456, 2.028, 1.02], [8.298, 4.182, 9.287], [7.305, 4.659, 6.487], [8.868, 6.741, 0.912], [7.186, 5.435, 2.499], [9.786, 9.037, 1.418], [1.028, 6.24, 4.604], [1.863, 4.259, 6.863], [0.957, 0.298, 6.156], [4.698, 3.6, 7.108], [5.828, 8.84, 4.732], [8.346, 9.417, 6.386], [1.696, 6.678, 1.694], [7.707, 2.922, 3.876], [6.485, 8.246, 1.752], [3.235, 4.653, 9.716], [5.493, 6.909, 10.108], [8.144, 6.94, 5.033], [2.731, 8.755, 7.929], [7.981, 6.988, 8.131], [3.034, 8.643, 5.079]]}}, "run_times": ["a learned potential's quench at 7 K/ps in LAMMPS, 4 melts to a run, 4 runs (396 to 403 atoms): 4,049 to 4,308 s each on 4 vCPUs (AMD EPYC).", "a learned potential's quench of 6 small cells in LAMMPS (81 atoms): 258 s on 4 vCPUs (AMD EPYC).", "r²SCAN relaxation, 6 runs (79 to 81 atoms): 18 to 36 s each on 16 vCPUs (AMD EPYC, Intel Xeon).", "r²SCAN single point, 6 runs (79 to 81 atoms): 5 to 14 s each on 16 vCPUs (AMD EPYC, Intel Xeon).", "HSE06 single point, 6 runs (79 to 81 atoms): 13 to 30 s each on 16 vCPUs (AMD EPYC, Intel Xeon)."]}